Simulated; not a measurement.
{"series": "Selective deposition: Ru(EtCp)₂ [bis(ethylcyclopentadienyl)ruthenium] on a layer of PhPO₃H₂ [phenylphosphonic acid] on each surface", "what_changes": "the surface", "about": "These values are gathered from the members' own records, and the series may have further members that aren't given here. A pair of members is compared in the methods that have both. The methods disagree on it if two put it in opposite orders, each by more than any stated margin, and it's otherwise too close to tell if one is within that margin. Signs are counted likewise. A percentage is null where the mean size is within the margin. Agreement between methods doesn't show that they're right.", "quantities": [{"quantity": "the whole precursor's adsorption energy on the full layer, in eV", "methods_and_checks": ["Plane-wave PAW DFT on slabs in the DFT code. Learned potentials proposed the structures, r²SCAN+rVV10 converged them, and any other method is a single point on those. Energies have no zero-point terms. Each member has the fastest of its searched reactions, by transition-state theory at 250 °C and 10 Pa, so the sort can change along the series. A product can fall back until its by-product leaves, or until a further step uses it up, which is assumed to take a second. An H atom that splits off an arriving molecule on a metal is assumed not to return. The layer is one packing in a small periodic cell, on an ideal slab, and a missing molecule repeats in every cell. A real layer has a range of gaps, and boundaries and dirt, and can spread aside to make room. A co-reactant can also change it, as by hydrolysing a silane's remaining ligands. So these numbers don't say whether a real film grows. No barrier in a layer has been checked against a measurement. Forty cases on layers were searched again, from another seed and with twice the effort. In r²SCAN+rVV10, 76 bound states moved by 0.06 eV on average (5% of the binding), and three were lower by 0.2 to 0.9 eV. 126 reactions' tops moved by 0.15 eV (13% of their mean distance from the gas's level): 12 were lower by 0.2 to 1.3 eV, and 14 higher by 0.2 to 1.0. So the fastest rate at 250 °C moved over a hundredfold on 17 of 75 faces. Both searches share their potentials and their rules for sites, and can miss the same path. These are calculated steps on ideal slabs, and no forecast of whether or where a film grows, even where the methods agree. A rule that we built on such steps called 22 of 50 published cases of selective deposition rightly (44%), where always saying “no selectivity” gets 25."], "members": [{"member": "amorphous SiO₂ with 4.1 OH per nm²", "r²SCAN+rVV10": -0.68, "rev-vdW-DF2": -0.61, "optB88-vdW": -0.88, "HSE06-D3(BJ)": -0.76}, {"member": "bare Ru(0001)", "r²SCAN+rVV10": -1.25, "rev-vdW-DF2": -1.04, "optB88-vdW": -1.25}, {"member": "bare TiN(100)", "r²SCAN+rVV10": -0.74, "rev-vdW-DF2": -0.67, "optB88-vdW": -0.97}, {"member": "methylated amorphous SiO₂ (a model of SiOCH), with 2.8 Si–CH₃ and 1.4 OH per nm²", "r²SCAN+rVV10": -1.02, "rev-vdW-DF2": -0.92, "optB88-vdW": -1.26, "HSE06-D3(BJ)": -1.13, "ωB97M-V": -1.12}], "agreement": {"margin": 0.1, "all methods": {"on_each_member's_sign": {"agree": 4, "disagree": 0}, "on_each_pair's_order": {"agree": 4, "disagree": 0, "too_close_to_tell": 2}}, "rev-vdW-DF2 against r²SCAN+rVV10": {"on_each_member's_sign": {"agree": 4, "disagree": 0}, "on_each_pair's_order": {"agree": 5, "disagree": 0, "too_close_to_tell": 1}, "mean_difference": 0.112, "mean_absolute_difference_as_percent_of_the_mean_size": 12.2, "mean_absolute_difference_in_changes_between_members_as_percent_of_their_mean_size": 22.6}, "optB88-vdW against r²SCAN+rVV10": {"on_each_member's_sign": {"agree": 4, "disagree": 0}, "on_each_pair's_order": {"agree": 4, "disagree": 0, "too_close_to_tell": 2}, "mean_difference": -0.167, "mean_absolute_difference_as_percent_of_the_mean_size": 18.2, "mean_absolute_difference_in_changes_between_members_as_percent_of_their_mean_size": 37.7}, "HSE06-D3(BJ) against r²SCAN+rVV10": {"on_each_member's_sign": {"agree": 2, "disagree": 0}, "on_each_pair's_order": {"agree": 1, "disagree": 0}, "mean_difference": -0.095, "mean_absolute_difference_as_percent_of_the_mean_size": 11.2, "mean_absolute_difference_in_changes_between_members_as_percent_of_their_mean_size": 8.8}}}, {"quantity": "the energy of the fastest reaction's top on the full layer, from the reactants, in eV", "methods_and_checks": ["Plane-wave PAW DFT on slabs in the DFT code. Learned potentials proposed the structures, r²SCAN+rVV10 converged them, and any other method is a single point on those. Energies have no zero-point terms. Each member has the fastest of its searched reactions, by transition-state theory at 250 °C and 10 Pa, so the sort can change along the series. A product can fall back until its by-product leaves, or until a further step uses it up, which is assumed to take a second. An H atom that splits off an arriving molecule on a metal is assumed not to return. The layer is one packing in a small periodic cell, on an ideal slab, and a missing molecule repeats in every cell. A real layer has a range of gaps, and boundaries and dirt, and can spread aside to make room. A co-reactant can also change it, as by hydrolysing a silane's remaining ligands. So these numbers don't say whether a real film grows. No barrier in a layer has been checked against a measurement. Forty cases on layers were searched again, from another seed and with twice the effort. In r²SCAN+rVV10, 76 bound states moved by 0.06 eV on average (5% of the binding), and three were lower by 0.2 to 0.9 eV. 126 reactions' tops moved by 0.15 eV (13% of their mean distance from the gas's level): 12 were lower by 0.2 to 1.3 eV, and 14 higher by 0.2 to 1.0. So the fastest rate at 250 °C moved over a hundredfold on 17 of 75 faces. Both searches share their potentials and their rules for sites, and can miss the same path. These are calculated steps on ideal slabs, and no forecast of whether or where a film grows, even where the methods agree. A rule that we built on such steps called 22 of 50 published cases of selective deposition rightly (44%), where always saying “no selectivity” gets 25."], "members": [{"member": "amorphous SiO₂ with 4.1 OH per nm²", "note": "[C₆H₅O₃P]H* + Ru(EtCp)₂ → [C₆H₅O₃P]Ru(EtCp)* + EtCpH, where the inhibitor's group is in square brackets. Its top is a constrained structure, and no saddle. Somewhere on its path other bonds changed too, or an inhibitor was pushed up.", "r²SCAN+rVV10": 1.72, "rev-vdW-DF2": 1.8, "optB88-vdW": 1.3, "HSE06-D3(BJ)": 1.88}, {"member": "bare Ru(0001)", "note": "[C₆H₅O₃P]H* + Ru(EtCp)₂ → [C₆H₅O₃P]Ru(EtCp)* + EtCpH, where the inhibitor's group is in square brackets. Its top is a constrained structure, and no saddle.", "r²SCAN+rVV10": 0.01, "rev-vdW-DF2": 0.13, "optB88-vdW": -0.09}, {"member": "bare TiN(100)", "note": "Ru(EtCp)₂ → C₁₄H₁₇Ru* + H*, by C–H scission, on the face's metal atoms. Its top is a constrained structure, and no saddle.", "r²SCAN+rVV10": 2.94, "rev-vdW-DF2": 3.15, "optB88-vdW": 2.82}, {"member": "methylated amorphous SiO₂ (a model of SiOCH), with 2.8 Si–CH₃ and 1.4 OH per nm²", "note": "[C₆H₅O₃P]H* + Ru(EtCp)₂ → [C₆H₅O₃P]Ru(EtCp)* + EtCpH, where the inhibitor's group is in square brackets.", "r²SCAN+rVV10": 1.22, "rev-vdW-DF2": 1.24, "optB88-vdW": 0.82, "HSE06-D3(BJ)": 1.33, "ωB97M-V": 1.53}], "agreement": {"margin": 0.1, "all methods": {"on_each_member's_sign": {"agree": 3, "disagree": 0, "too_close_to_tell": 1}, "on_each_pair's_order": {"agree": 6, "disagree": 0}}, "rev-vdW-DF2 against r²SCAN+rVV10": {"on_each_member's_sign": {"agree": 3, "disagree": 0, "too_close_to_tell": 1}, "on_each_pair's_order": {"agree": 6, "disagree": 0}, "mean_difference": 0.108, "mean_absolute_difference_as_percent_of_the_mean_size": 7.3, "mean_absolute_difference_in_changes_between_members_as_percent_of_their_mean_size": 6.6}, "optB88-vdW against r²SCAN+rVV10": {"on_each_member's_sign": {"agree": 3, "disagree": 0, "too_close_to_tell": 1}, "on_each_pair's_order": {"agree": 6, "disagree": 0}, "mean_difference": -0.26, "mean_absolute_difference_as_percent_of_the_mean_size": 17.7, "mean_absolute_difference_in_changes_between_members_as_percent_of_their_mean_size": 13.3}, "HSE06-D3(BJ) against r²SCAN+rVV10": {"on_each_member's_sign": {"agree": 2, "disagree": 0}, "on_each_pair's_order": {"agree": 1, "disagree": 0}, "mean_difference": 0.135, "mean_absolute_difference_as_percent_of_the_mean_size": 9.2, "mean_absolute_difference_in_changes_between_members_as_percent_of_their_mean_size": 10.0}}}, {"quantity": "the whole precursor's adsorption energy on the layer with one molecule missing, in eV", "methods_and_checks": ["Plane-wave PAW DFT on slabs in the DFT code. Learned potentials proposed the structures, r²SCAN+rVV10 converged them, and any other method is a single point on those. Energies have no zero-point terms. Each member has the fastest of its searched reactions, by transition-state theory at 250 °C and 10 Pa, so the sort can change along the series. A product can fall back until its by-product leaves, or until a further step uses it up, which is assumed to take a second. An H atom that splits off an arriving molecule on a metal is assumed not to return. The layer is one packing in a small periodic cell, on an ideal slab, and a missing molecule repeats in every cell. A real layer has a range of gaps, and boundaries and dirt, and can spread aside to make room. A co-reactant can also change it, as by hydrolysing a silane's remaining ligands. So these numbers don't say whether a real film grows. No barrier in a layer has been checked against a measurement. Forty cases on layers were searched again, from another seed and with twice the effort. In r²SCAN+rVV10, 76 bound states moved by 0.06 eV on average (5% of the binding), and three were lower by 0.2 to 0.9 eV. 126 reactions' tops moved by 0.15 eV (13% of their mean distance from the gas's level): 12 were lower by 0.2 to 1.3 eV, and 14 higher by 0.2 to 1.0. So the fastest rate at 250 °C moved over a hundredfold on 17 of 75 faces. Both searches share their potentials and their rules for sites, and can miss the same path. These are calculated steps on ideal slabs, and no forecast of whether or where a film grows, even where the methods agree. A rule that we built on such steps called 22 of 50 published cases of selective deposition rightly (44%), where always saying “no selectivity” gets 25."], "members": [{"member": "amorphous SiO₂ with 4.1 OH per nm²", "r²SCAN+rVV10": -0.84, "rev-vdW-DF2": -0.76, "optB88-vdW": -1.15, "HSE06-D3(BJ)": -0.93, "ωB97M-V": -0.99}, {"member": "bare Ru(0001)", "r²SCAN+rVV10": -1.44, "rev-vdW-DF2": -1.06, "optB88-vdW": -1.3}, {"member": "bare TiN(100)", "r²SCAN+rVV10": -0.71, "rev-vdW-DF2": -0.62, "optB88-vdW": -0.94}], "agreement": {"margin": 0.1, "all methods": {"on_each_member's_sign": {"agree": 3, "disagree": 0}, "on_each_pair's_order": {"agree": 3, "disagree": 0}}, "rev-vdW-DF2 against r²SCAN+rVV10": {"on_each_member's_sign": {"agree": 3, "disagree": 0}, "on_each_pair's_order": {"agree": 3, "disagree": 0}, "mean_difference": 0.183, "mean_absolute_difference_as_percent_of_the_mean_size": 18.4, "mean_absolute_difference_in_changes_between_members_as_percent_of_their_mean_size": 41.1}, "optB88-vdW against r²SCAN+rVV10": {"on_each_member's_sign": {"agree": 3, "disagree": 0}, "on_each_pair's_order": {"agree": 3, "disagree": 0}, "mean_difference": -0.133, "mean_absolute_difference_as_percent_of_the_mean_size": 22.7, "mean_absolute_difference_in_changes_between_members_as_percent_of_their_mean_size": 61.6}}}, {"quantity": "the energy of the fastest reaction's top on the layer with one molecule missing, from the reactants, in eV", "methods_and_checks": ["Plane-wave PAW DFT on slabs in the DFT code. Learned potentials proposed the structures, r²SCAN+rVV10 converged them, and any other method is a single point on those. Energies have no zero-point terms. Each member has the fastest of its searched reactions, by transition-state theory at 250 °C and 10 Pa, so the sort can change along the series. A product can fall back until its by-product leaves, or until a further step uses it up, which is assumed to take a second. An H atom that splits off an arriving molecule on a metal is assumed not to return. The layer is one packing in a small periodic cell, on an ideal slab, and a missing molecule repeats in every cell. A real layer has a range of gaps, and boundaries and dirt, and can spread aside to make room. A co-reactant can also change it, as by hydrolysing a silane's remaining ligands. So these numbers don't say whether a real film grows. No barrier in a layer has been checked against a measurement. Forty cases on layers were searched again, from another seed and with twice the effort. In r²SCAN+rVV10, 76 bound states moved by 0.06 eV on average (5% of the binding), and three were lower by 0.2 to 0.9 eV. 126 reactions' tops moved by 0.15 eV (13% of their mean distance from the gas's level): 12 were lower by 0.2 to 1.3 eV, and 14 higher by 0.2 to 1.0. So the fastest rate at 250 °C moved over a hundredfold on 17 of 75 faces. Both searches share their potentials and their rules for sites, and can miss the same path. These are calculated steps on ideal slabs, and no forecast of whether or where a film grows, even where the methods agree. A rule that we built on such steps called 22 of 50 published cases of selective deposition rightly (44%), where always saying “no selectivity” gets 25."], "members": [{"member": "amorphous SiO₂ with 4.1 OH per nm²", "note": "O–H* + Ru(EtCp)₂ → O–Ru(EtCp)* + EtCpH. Its top is a constrained structure, and no saddle.", "r²SCAN+rVV10": 1.59, "rev-vdW-DF2": 1.79, "optB88-vdW": 1.13, "HSE06-D3(BJ)": 1.72, "ωB97M-V": 1.53}, {"member": "bare Ru(0001)", "note": "Ru(EtCp)₂ → C₁₄H₁₇Ru* + H*, by C–H scission.", "r²SCAN+rVV10": -1.36, "rev-vdW-DF2": -0.99, "optB88-vdW": -1.15}, {"member": "bare TiN(100)", "note": "[C₆H₅O₃P]H* + Ru(EtCp)₂ → [C₆H₅O₃P]Ru(EtCp)* + EtCpH, where the inhibitor's group is in square brackets. It rises to its products."}], "agreement": {"margin": 0.1, "all methods": {"on_each_member's_sign": {"agree": 2, "disagree": 0}, "on_each_pair's_order": {"agree": 1, "disagree": 0}}, "rev-vdW-DF2 against r²SCAN+rVV10": {"on_each_member's_sign": {"agree": 2, "disagree": 0}, "on_each_pair's_order": {"agree": 1, "disagree": 0}, "mean_difference": 0.285, "mean_absolute_difference_as_percent_of_the_mean_size": 19.3, "mean_absolute_difference_in_changes_between_members_as_percent_of_their_mean_size": 5.8}, "optB88-vdW against r²SCAN+rVV10": {"on_each_member's_sign": {"agree": 2, "disagree": 0}, "on_each_pair's_order": {"agree": 1, "disagree": 0}, "mean_difference": -0.125, "mean_absolute_difference_as_percent_of_the_mean_size": 22.7, "mean_absolute_difference_in_changes_between_members_as_percent_of_their_mean_size": 22.7}}}]}